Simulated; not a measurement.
{"series": "Reactions with H2O2 in the gas: protolysis, by its H–OOH, at a precursor's F", "what_changes": "the precursor, which may be a fragment of one or the product of its earlier exchanges, and may never have been made", "about": "These values are gathered from the members' own records, and the series may have further members that aren't given here. A pair of members is compared in the methods that have both. The methods disagree on it if two put it in opposite orders, each by more than any stated margin, and it's otherwise too close to tell if one is within that margin. Signs are counted likewise. A percentage is null where the mean size is within the margin. Agreement between methods doesn't show that they're right.", "quantities": [{"quantity": "the reaction's enthalpy at 298 K, in kJ/mol", "methods_and_checks": ["Single points in def2-TZVPD in PySCF, on ωB97X-D3(BJ) structures (or in a few cases ωB97X-V's) that the learned potential OrbMol-v2 proposed, with harmonic thermal terms. Each is one reaction of free molecules in the gas, which was listed by rule, and the pair may react faster in another way. Against measurements on small molecules, ωB97M-V missed three of our five marks. Its reaction enthalpies are off by 7 kJ/mol on average (8%) in 27 cases with no transition metal, which passed, and by 20 (24%) in 14 with one, which missed. Its 16 rates of abstraction are off threefold on average, which passed. Its 12 other rates are off twentyfold, and their changes between like cases by 106%, which missed. The worst are its only two of transition metals: Ti(NMe2)4 with NH3 is ten million times too slow, for no known reason, and Fe(CO)4 with H2, which changes spin, 20,000 times too fast. Its 20 activation energies are off by 7 kJ/mol (42%), which missed. In that order CCSD(T), which lacks that Ti case, is off by 6%, 16%, elevenfold, eightfold and 21%. Four more cases have no calculated rate. Nearly all the rates are of silanes and germanes, and none is of Mo, W, Ru, Rh or Ir, nor of an exchange between centres, a silylation, an addition to an oxo or a transfer of O."], "members": [{"member": "AlF3 + H2O2 → Al(OOH)F2 + HF", "note": "Its own record has doubts.", "ωB97M-V": 25.2, "PW6B95-D3(BJ)": 23.8, "PBE0-D3(BJ)": 26.6, "r²SCAN-D4": 21.9}, {"member": "GaF3 + H2O2 → Ga(OOH)F2 + HF", "ωB97M-V": 24.8, "PW6B95-D3(BJ)": 24.6, "PBE0-D3(BJ)": 26.9, "r²SCAN-D4": 20.8}, {"member": "HfF4 + H2O2 → Hf(OOH)F3 + HF", "ωB97M-V": 28.5, "PW6B95-D3(BJ)": 28.6, "PBE0-D3(BJ)": 30.6, "r²SCAN-D4": 27.1}, {"member": "InF3 + H2O2 → In(OOH)F2 + HF", "ωB97M-V": 23.1, "PW6B95-D3(BJ)": 22.9, "PBE0-D3(BJ)": 24.7, "r²SCAN-D4": 19.7}, {"member": "IrF6 + H2O2 → Ir(OOH)F5 + HF (IrF6 as a quartet)", "note": "Its own record has doubts.", "ωB97M-V": -99.8, "PW6B95-D3(BJ)": -88.7, "PBE0-D3(BJ)": -83.5, "r²SCAN-D4": -49.6}, {"member": "MoF5 + H2O2 → Mo(OOH)F4 + HF", "ωB97M-V": -13.0, "PW6B95-D3(BJ)": -16.2, "PBE0-D3(BJ)": -13.8, "r²SCAN-D4": -18.7}, {"member": "MoF6 + H2O2 → Mo(OOH)F5 + HF", "ωB97M-V": -0.8, "PW6B95-D3(BJ)": -5.8, "PBE0-D3(BJ)": -2.2, "r²SCAN-D4": -6.7}, {"member": "MoO2F2 + H2O2 → MoO2(OOH)F + HF", "ωB97M-V": 13.1, "PW6B95-D3(BJ)": 10.8, "PBE0-D3(BJ)": 10.9, "r²SCAN-D4": 6.3}, {"member": "MoOF4 + H2O2 → MoO(OOH)F3 + HF", "ωB97M-V": 7.8, "PW6B95-D3(BJ)": 4.9, "PBE0-D3(BJ)": 6.2, "r²SCAN-D4": 1.6}, {"member": "NbF5 + H2O2 → Nb(OOH)F4 + HF", "ωB97M-V": 11.0, "PW6B95-D3(BJ)": 6.4, "PBE0-D3(BJ)": 9.0, "r²SCAN-D4": 3.7}, {"member": "PtF6 + H2O2 → Pt(OOH)F5 + HF (PtF6 as a triplet) (Pt(OOH)F5 as a triplet)", "note": "Its own record has doubts.", "ωB97M-V": -193.4, "PW6B95-D3(BJ)": -177.1, "PBE0-D3(BJ)": -171.6, "r²SCAN-D4": -139.2}, {"member": "ReF6 + H2O2 → Re(OOH)F5 + HF", "note": "Its own record has doubts.", "ωB97M-V": -18.2, "PW6B95-D3(BJ)": -27.2, "PBE0-D3(BJ)": -29.2, "r²SCAN-D4": -36.0}, {"member": "RhF6 + H2O2 → Rh(OOH)F5 + HF (RhF6 as a quartet)", "note": "Its own record has doubts.", "ωB97M-V": -178.2, "PW6B95-D3(BJ)": -158.8, "PBE0-D3(BJ)": -147.5, "r²SCAN-D4": -89.0}, {"member": "RuF5 + H2O2 → Ru(OOH)F4 + HF (RuF5 as a quartet) (Ru(OOH)F4 as a quartet)", "note": "Its own record has doubts.", "ωB97M-V": -57.1, "PW6B95-D3(BJ)": -63.9, "PBE0-D3(BJ)": -65.6, "r²SCAN-D4": -69.3}, {"member": "RuOF4 + H2O2 → RuO(OOH)F3 + HF", "ωB97M-V": -56.1, "PW6B95-D3(BJ)": -65.7, "PBE0-D3(BJ)": -68.1, "r²SCAN-D4": -76.8}, {"member": "SiF4 + H2O2 → SiF3OOH + HF", "ωB97M-V": 50.9, "PW6B95-D3(BJ)": 52.8, "PBE0-D3(BJ)": 51.6, "r²SCAN-D4": 51.8}, {"member": "TaF5 + H2O2 → Ta(OOH)F4 + HF", "ωB97M-V": 16.0, "PW6B95-D3(BJ)": 14.6, "PBE0-D3(BJ)": 17.0, "r²SCAN-D4": 13.8}, {"member": "TiF4 + H2O2 → Ti(OOH)F3 + HF", "ωB97M-V": 23.2, "PW6B95-D3(BJ)": 21.1, "PBE0-D3(BJ)": 23.0, "r²SCAN-D4": 17.3}, {"member": "WF6 + H2O2 → W(OOH)F5 + HF", "ωB97M-V": 22.3, "PW6B95-D3(BJ)": 17.6, "PBE0-D3(BJ)": 20.7, "r²SCAN-D4": 15.9}, {"member": "WOF4 + H2O2 → WO(OOH)F3 + HF", "ωB97M-V": 12.9, "PW6B95-D3(BJ)": 11.3, "PBE0-D3(BJ)": 13.1, "r²SCAN-D4": 9.2}, {"member": "ZrF4 + H2O2 → Zr(OOH)F3 + HF", "ωB97M-V": 28.5, "PW6B95-D3(BJ)": 28.1, "PBE0-D3(BJ)": 29.8, "r²SCAN-D4": 26.4}], "agreement": {"margin": 4.0, "all methods": {"on_each_member's_sign": {"agree": 18, "disagree": 0, "too_close_to_tell": 3}, "on_each_pair's_order": {"agree": 184, "disagree": 2, "too_close_to_tell": 24}}, "PW6B95-D3(BJ) against ωB97M-V": {"on_each_member's_sign": {"agree": 20, "disagree": 0, "too_close_to_tell": 1}, "on_each_pair's_order": {"agree": 187, "disagree": 0, "too_close_to_tell": 23}, "mean_difference": -0.314, "mean_absolute_difference_as_percent_of_the_mean_size": 11.5, "mean_absolute_difference_in_changes_between_members_as_percent_of_their_mean_size": 11.4}, "PBE0-D3(BJ) against ωB97M-V": {"on_each_member's_sign": {"agree": 20, "disagree": 0, "too_close_to_tell": 1}, "on_each_pair's_order": {"agree": 187, "disagree": 0, "too_close_to_tell": 23}, "mean_difference": 1.8, "mean_absolute_difference_as_percent_of_the_mean_size": 13.3, "mean_absolute_difference_in_changes_between_members_as_percent_of_their_mean_size": 14.9}, "r²SCAN-D4 against ωB97M-V": {"on_each_member's_sign": {"agree": 18, "disagree": 0, "too_close_to_tell": 3}, "on_each_pair's_order": {"agree": 184, "disagree": 2, "too_close_to_tell": 24}, "mean_difference": 3.79, "mean_absolute_difference_as_percent_of_the_mean_size": 34.2, "mean_absolute_difference_in_changes_between_members_as_percent_of_their_mean_size": 35.0}}}, {"quantity": "the enthalpy of the fastest path's highest saddle over the free reactants at 298 K, in kJ/mol", "methods_and_checks": ["Single points in def2-TZVPD in PySCF, on ωB97X-D3(BJ) structures (or in a few cases ωB97X-V's) that the learned potential OrbMol-v2 proposed, with harmonic thermal terms. Each is one reaction of free molecules in the gas, which was listed by rule, and the pair may react faster in another way. Against measurements on small molecules, ωB97M-V missed three of our five marks. Its reaction enthalpies are off by 7 kJ/mol on average (8%) in 27 cases with no transition metal, which passed, and by 20 (24%) in 14 with one, which missed. Its 16 rates of abstraction are off threefold on average, which passed. Its 12 other rates are off twentyfold, and their changes between like cases by 106%, which missed. The worst are its only two of transition metals: Ti(NMe2)4 with NH3 is ten million times too slow, for no known reason, and Fe(CO)4 with H2, which changes spin, 20,000 times too fast. Its 20 activation energies are off by 7 kJ/mol (42%), which missed. In that order CCSD(T), which lacks that Ti case, is off by 6%, 16%, elevenfold, eightfold and 21%. Four more cases have no calculated rate. Nearly all the rates are of silanes and germanes, and none is of Mo, W, Ru, Rh or Ir, nor of an exchange between centres, a silylation, an addition to an oxo or a transfer of O."], "members": [{"member": "AlF3 + H2O2 → Al(OOH)F2 + HF", "note": "Its own record has doubts.", "ωB97M-V": -5.9, "PW6B95-D3(BJ)": -3.8, "PBE0-D3(BJ)": -3.4, "r²SCAN-D4": -10.5}, {"member": "IrF6 + H2O2 → Ir(OOH)F5 + HF (IrF6 as a quartet)", "note": "Its own record has doubts.", "ωB97M-V": -10.3, "PW6B95-D3(BJ)": 3.4, "PBE0-D3(BJ)": 16.3, "r²SCAN-D4": 47.7}, {"member": "MoF5 + H2O2 → Mo(OOH)F4 + HF", "ωB97M-V": -4.3, "PW6B95-D3(BJ)": -2.7, "PBE0-D3(BJ)": -8.6, "r²SCAN-D4": -26.3}, {"member": "MoF6 + H2O2 → Mo(OOH)F5 + HF", "ωB97M-V": 52.5, "PW6B95-D3(BJ)": 49.0, "PBE0-D3(BJ)": 48.6, "r²SCAN-D4": 30.2}, {"member": "MoO2F2 + H2O2 → MoO2(OOH)F + HF", "ωB97M-V": 24.5, "PW6B95-D3(BJ)": 28.2, "PBE0-D3(BJ)": 24.3, "r²SCAN-D4": 7.6}, {"member": "MoOF4 + H2O2 → MoO(OOH)F3 + HF", "ωB97M-V": 30.2, "PW6B95-D3(BJ)": 34.3, "PBE0-D3(BJ)": 30.2, "r²SCAN-D4": 17.8}, {"member": "NbF5 + H2O2 → Nb(OOH)F4 + HF", "ωB97M-V": 18.4, "PW6B95-D3(BJ)": 23.2, "PBE0-D3(BJ)": 19.2, "r²SCAN-D4": 6.0}, {"member": "PtF6 + H2O2 → Pt(OOH)F5 + HF (PtF6 as a triplet) (Pt(OOH)F5 as a triplet)", "note": "Its own record has doubts.", "ωB97M-V": -123.3, "PW6B95-D3(BJ)": -103.4, "PBE0-D3(BJ)": -90.4, "r²SCAN-D4": -54.9}, {"member": "ReF6 + H2O2 → Re(OOH)F5 + HF", "note": "Its own record has doubts.", "ωB97M-V": 54.9, "PW6B95-D3(BJ)": 53.2, "PBE0-D3(BJ)": 52.2, "r²SCAN-D4": 35.9}, {"member": "RhF6 + H2O2 → Rh(OOH)F5 + HF (RhF6 as a quartet)", "note": "Its own record has doubts.", "ωB97M-V": -126.9, "PW6B95-D3(BJ)": -107.0, "PBE0-D3(BJ)": -92.1, "r²SCAN-D4": -29.4}, {"member": "RuF5 + H2O2 → Ru(OOH)F4 + HF (RuF5 as a quartet) (Ru(OOH)F4 as a quartet)", "note": "Its own record has doubts.", "ωB97M-V": -39.2, "PW6B95-D3(BJ)": -25.6, "PBE0-D3(BJ)": -15.0, "r²SCAN-D4": 25.5}, {"member": "RuOF4 + H2O2 → RuO(OOH)F3 + HF", "ωB97M-V": 0.5, "PW6B95-D3(BJ)": 1.6, "PBE0-D3(BJ)": -3.2, "r²SCAN-D4": -26.6}, {"member": "SiF4 + H2O2 → SiF3OOH + HF", "ωB97M-V": 110.2, "PW6B95-D3(BJ)": 112.9, "PBE0-D3(BJ)": 108.2, "r²SCAN-D4": 99.2}, {"member": "TaF5 + H2O2 → Ta(OOH)F4 + HF", "ωB97M-V": 11.7, "PW6B95-D3(BJ)": 17.4, "PBE0-D3(BJ)": 14.0, "r²SCAN-D4": 2.3}, {"member": "TiF4 + H2O2 → Ti(OOH)F3 + HF", "ωB97M-V": 23.9, "PW6B95-D3(BJ)": 25.8, "PBE0-D3(BJ)": 24.4, "r²SCAN-D4": 5.0}, {"member": "WF6 + H2O2 → W(OOH)F5 + HF", "ωB97M-V": 75.5, "PW6B95-D3(BJ)": 74.3, "PBE0-D3(BJ)": 73.8, "r²SCAN-D4": 57.9}, {"member": "WOF4 + H2O2 → WO(OOH)F3 + HF", "ωB97M-V": 26.0, "PW6B95-D3(BJ)": 31.4, "PBE0-D3(BJ)": 26.9, "r²SCAN-D4": 15.8}], "agreement": {"margin": 4.0, "all methods": {"on_each_member's_sign": {"agree": 11, "disagree": 2, "too_close_to_tell": 4}, "on_each_pair's_order": {"agree": 101, "disagree": 21, "too_close_to_tell": 14}}, "PW6B95-D3(BJ) against ωB97M-V": {"on_each_member's_sign": {"agree": 13, "disagree": 0, "too_close_to_tell": 4}, "on_each_pair's_order": {"agree": 125, "disagree": 2, "too_close_to_tell": 9}, "mean_difference": 5.52, "mean_absolute_difference_as_percent_of_the_mean_size": 14.4, "mean_absolute_difference_in_changes_between_members_as_percent_of_their_mean_size": 11.7}, "PBE0-D3(BJ) against ωB97M-V": {"on_each_member's_sign": {"agree": 14, "disagree": 1, "too_close_to_tell": 2}, "on_each_pair's_order": {"agree": 123, "disagree": 3, "too_close_to_tell": 10}, "mean_difference": 6.29, "mean_absolute_difference_as_percent_of_the_mean_size": 19.5, "mean_absolute_difference_in_changes_between_members_as_percent_of_their_mean_size": 20.6}, "r²SCAN-D4 against ωB97M-V": {"on_each_member's_sign": {"agree": 13, "disagree": 2, "too_close_to_tell": 2}, "on_each_pair's_order": {"agree": 101, "disagree": 21, "too_close_to_tell": 14}, "mean_difference": 4.99, "mean_absolute_difference_as_percent_of_the_mean_size": 66.7, "mean_absolute_difference_in_changes_between_members_as_percent_of_their_mean_size": 59.0}}}]}